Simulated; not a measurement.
{"material": "amorphous Si₈₀Y₂₀ oxide", "family": "silicate, aluminate and oxynitride glasses", "design": {"Al": 0, "Mg": 0, "Sr": 0, "La": 0, "Y": 20, "Sc": 0, "Ta": 0, "Ti": 0, "nitrogen": 0}, "nominal_atomic_percent": {"Si": 27.59, "Y": 6.9, "O": 65.52}, "method": "One small cell of this glass, which a learned potential quenched from the melt. r²SCAN in the DFT code relaxed the atoms without spin, in a cell whose volume the potential had set, and HSE06 was run on the result. A gap lies between a cell's highest filled and lowest empty levels at Γ, so tail and defect states count. The formation energy is from the elements' crystals and O₂ and N₂ molecules, with no correction. The quench is many orders of magnitude faster than any real melt's, and the glass has no hydrogen or pores, so a deposited film may be denser or lighter. This composition may crystallise or unmix when it is really melted.", "check_against_measurements": "None of these values has been checked against measurements.", "atoms_in_the_cell": {"O": 53, "Si": 22, "Y": 6}, "shows_crystalline_order": false, "formation_energy_ev_per_atom": -3.049, "r2scan_gap_ev": 4.879, "hse06_gap_ev": 5.935, "relaxation": {"converged": true, "steps": 9, "energy_change_ev": -0.104, "largest_force_left_ev_per_angstrom": 0.051}, "structure_from_the_learned_potential": {"cubic_cell_side_angstrom": 10.605, "positions_angstrom": {"O": [[2.67, 7.541, 4.559], [6.156, 6.754, 3.35], [5.072, 9.146, 5.953], [0.196, 7.649, 3.726], [1.813, 8.429, 7.392], [3.297, 5.234, 3.101], [6.182, 1.366, 7.985], [5.412, 4.523, 7.57], [1.591, 10.0, 3.604], [8.19, 1.87, 0.592], [4.505, 3.196, 5.428], [1.802, 1.552, 1.602], [7.138, 10.008, 4.515], [4.649, 10.087, 9.024], [0.004, 4.98, 2.995], [7.315, 9.635, 7.267], [7.279, 2.005, 3.789], [7.192, 7.591, 5.672], [5.154, 5.105, 10.263], [2.998, 1.15, 6.29], [8.879, 1.116, 7.632], [5.02, 0.846, 4.307], [1.671, 5.179, 5.266], [7.569, 4.797, 1.883], [7.406, 10.489, 9.782], [2.065, 9.597, 0.046], [6.621, 4.948, 5.243], [1.41, 7.048, 9.598], [10.446, 3.096, 0.051], [9.233, 6.872, 1.754], [4.18, 5.814, 5.625], [1.45, 0.475, 8.651], [5.529, 1.544, 10.476], [0.693, 4.733, 8.871], [9.503, 3.199, 5.755], [2.187, 4.898, 0.469], [2.779, 1.818, 3.822], [3.142, 5.4, 8.54], [3.581, 10.254, 2.057], [2.229, 7.974, 2.058], [6.982, 6.978, 0.422], [9.261, 3.568, 8.238], [6.588, 0.238, 1.968], [5.15, 7.018, 8.348], [10.382, 0.465, 0.216], [3.541, 1.953, 8.611], [0.835, 2.375, 7.257], [10.021, 2.294, 2.426], [8.722, 6.033, 4.288], [8.966, 5.301, 10.224], [10.521, 9.078, 9.169], [4.38, 8.108, 0.647], [10.27, 6.917, 7.514]], "Si": [[2.91, 5.854, 4.523], [2.404, 0.599, 2.73], [0.658, 7.862, 8.355], [8.148, 5.953, 0.905], [4.882, 1.075, 9.011], [6.895, 0.912, 0.499], [3.1, 8.993, 1.11], [9.922, 4.19, 9.589], [6.656, 9.137, 5.81], [9.812, 1.824, 0.906], [1.646, 8.361, 3.513], [6.502, 0.631, 3.619], [9.765, 2.405, 7.153], [4.781, 5.454, 8.765], [7.097, 6.409, 4.575], [1.932, 5.529, 9.641], [3.886, 1.734, 5.034], [7.49, 0.4, 8.135], [5.207, 4.542, 5.975], [9.901, 6.42, 3.146], [2.218, 1.504, 7.698], [0.811, 10.242, 9.868]], "Y": [[1.599, 3.668, 2.15], [3.71, 7.881, 6.815], [10.602, 5.117, 6.52], [8.608, 3.56, 3.545], [5.077, 6.062, 1.601], [5.97, 8.476, 9.749]]}}, "structure_relaxed_by_dft": {"cubic_cell_side_angstrom": 10.605, "positions_angstrom": {"O": [[2.665, 7.514, 4.574], [6.161, 6.75, 3.37], [5.072, 9.179, 6.032], [0.215, 7.628, 3.705], [1.786, 8.402, 7.404], [3.239, 5.184, 3.128], [6.179, 1.384, 7.992], [5.375, 4.52, 7.59], [1.618, 9.974, 3.59], [8.177, 1.878, 0.63], [4.551, 3.162, 5.434], [1.844, 1.554, 1.621], [7.147, 9.953, 4.51], [4.661, 10.117, 9.081], [10.582, 4.969, 3.014], [7.329, 9.666, 7.275], [7.334, 1.938, 3.757], [7.165, 7.584, 5.714], [5.092, 5.087, 10.273], [3.042, 1.122, 6.318], [8.882, 1.151, 7.652], [5.069, 0.806, 4.342], [1.645, 5.206, 5.361], [7.587, 4.782, 1.871], [7.393, 10.512, 9.782], [2.035, 9.569, 0.09], [6.625, 4.948, 5.266], [1.334, 7.061, 9.616], [10.41, 3.08, 10.538], [9.219, 6.875, 1.749], [4.175, 5.785, 5.617], [1.529, 0.413, 8.659], [5.536, 1.584, 10.495], [0.689, 4.762, 8.808], [9.533, 3.155, 5.713], [2.147, 4.905, 0.431], [2.832, 1.774, 3.839], [3.13, 5.495, 8.529], [3.607, 10.243, 2.045], [2.299, 7.936, 2.076], [6.971, 6.949, 0.409], [9.256, 3.646, 8.148], [6.563, 0.213, 1.95], [5.158, 7.028, 8.357], [10.39, 0.488, 0.196], [3.55, 1.986, 8.622], [0.845, 2.335, 7.286], [10.072, 2.359, 2.345], [8.727, 6.048, 4.308], [8.99, 5.321, 10.219], [10.491, 9.11, 9.166], [4.388, 8.092, 0.611], [10.175, 6.97, 7.538]], "Si": [[2.876, 5.826, 4.555], [2.441, 0.585, 2.73], [0.61, 7.88, 8.365], [8.149, 5.945, 0.9], [4.886, 1.104, 9.034], [6.889, 0.922, 0.503], [3.123, 8.979, 1.115], [9.921, 4.227, 9.521], [6.644, 9.133, 5.836], [9.807, 1.852, 0.846], [1.669, 8.338, 3.509], [6.532, 0.584, 3.616], [9.781, 2.423, 7.137], [4.763, 5.473, 8.782], [7.093, 6.414, 4.597], [1.903, 5.559, 9.612], [3.925, 1.697, 5.054], [7.49, 0.43, 8.14], [5.208, 4.533, 5.988], [9.896, 6.42, 3.13], [2.243, 1.483, 7.715], [0.816, 10.232, 9.875]], "Y": [[1.595, 3.685, 2.113], [3.686, 7.852, 6.813], [10.469, 5.22, 6.467], [8.636, 3.528, 3.515], [5.097, 6.077, 1.596], [5.989, 8.491, 9.727]]}}, "run_times": ["a learned potential's quench at 7 K/ps in LAMMPS, 4 melts to a run, 4 runs (400 to 403 atoms): 2,916 to 3,119 s each on 4 vCPUs (Intel Xeon).", "a learned potential's quench of 6 small cells in LAMMPS (81 atoms): 240 s on 4 vCPUs (AMD EPYC).", "r²SCAN relaxation, 6 runs (79 to 81 atoms): 43 to 72 s each on 16 vCPUs (AMD EPYC, Intel Xeon).", "r²SCAN single point, 6 runs (79 to 81 atoms): 6 to 17 s each on 16 vCPUs (AMD EPYC, Intel Xeon).", "HSE06 single point, 6 runs (79 to 81 atoms): 13 to 29 s each on 16 vCPUs (AMD EPYC, Intel Xeon)."]}